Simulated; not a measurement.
{"formula": "Ba2CrN3", "space_group": "P-1", "property": "lattice thermal conductivity", "of": {"temperature_K": 300}, "method": {"name": "the phonons' Boltzmann equation with three-phonon, four-phonon and isotope scattering, and wave-like tunnelling between branches, on forces from r²SCAN", "program": "The DFT code, phono3py 4.13 and FourPhonon 1.3, with our own scripts for the force constants", "known_error": "In our test of r²SCAN near 300 K on 44 crystals that are bonded in three dimensions, it lay typically 13% above single crystals' measured values and 50% above polycrystals', and one in ten was off by a factor of 2."}, "notes": ["The crystal is taken as perfectly ordered, and any mixing of its elements on one kind of site, as in a solid solution, would usually lower the conductivity, and greatly if their masses differ widely.", "The conductivity is a mean over directions, for the perfect lattice as it is at 0 K, whether or not that survives to this temperature.", "The force constants were fitted to the forces in 142 randomly displaced supercells, with Born charges found by perturbation theory with r²SCAN.", "The strongest bonds set the cubic forces' share, which says little of a loosely held atom.", "The carriers' medians are weighted by the heat that each mode carries, and that of the free path needn't be the product of the other two. These medians follow whichever modes still carry the heat, so more scattering can raise them.", "Branches are counted from the lowest at each wavevector.", "The phonons' mesh has 729 wavevectors, and a listed mode's share of the heat is that of all its equivalent wavevectors together. The modes nearest Γ also stand for the longer waves that the mesh misses, so their shares, and those of the lowest frequencies, depend on the mesh.", "Tunnelling between branches is in the conductivity, and is left out of the shares of the heat and of the medians.", "An element's sites are numbered in the order in which the structure lists them.", "Wavevectors q are in the reciprocal axes of the conventional cell."], "caution": "The crystal's structure or ground state is in some doubt; see the notes after the results.", "structure": {"cell": {"a": 5.988, "b": 6.256, "c": 7.027, "alpha": 72.79, "beta": 67.5, "gamma": 63.74}, "sites": [["Ba", "2i", 0.0834, 0.1829, 0.1681], ["Ba", "2i", 0.34, 0.5591, 0.3065], ["Cr", "2i", 0.3671, 0.056, 0.6759], ["N", "2i", 0.1422, 0.3383, 0.732], ["N", "2i", 0.3169, 0.9221, 0.4968], ["N", "2i", 0.4046, 0.8493, 0.8932]], "relaxed_in": "r²SCAN", "starting_structure": "a guess, made by putting other elements into another crystal's structure, and relaxing or resizing it with learned potentials"}, "values": {"conductivity_W_per_m_K": 3.0, "conductivity_by_axis_W_per_m_K": {"a": 2.5, "b": 3.0, "c": 3.1}, "principal_conductivities_W_per_m_K": [2.5, 3.1, 3.5], "isotopically_pure_conductivity_W_per_m_K": 3.0, "conductivity_in_100_nm_grains_W_per_m_K": 2.0, "conductivity_by_axis_within_one_100_nm_grain_W_per_m_K": {"a": 1.7, "b": 2.0, "c": 2.1}, "frequency_below_which_heat_is_carried_in_100_nm_grains_cm-1": {"50%": 54, "90%": 212}, "percent_of_heat_by_the_lowest_three_branches_in_100_nm_grains": 66, "lattice_thermal_diffusivity_mm2_per_s": 1.6, "isochoric_heat_capacity_MJ_per_m3_K": 1.83, "heat_carriers": {"median_free_path_nm": 44, "median_speed_km_per_s": 2.5, "median_lifetime_ps": 15, "percent_of_heat_capacity_that_carries_half_the_heat": 0.61}, "frequency_below_which_heat_is_carried_cm-1": {"50%": 42, "90%": 137}, "percent_of_heat_by_frequency_cm-1": {"0 to 50": 60, "50 to 100": 25, "100 to 150": 6, "150 to 200": 2, "200 to 250": 1, "250 to 300": 1, "300 to 350": 1, "over 350": 5}, "percent_of_heat_by_branch": {"1": 24, "2": 26, "3": 27, "4": 2, "5": 2, "6": 2, "7 to 36": 18}, "modes_that_carry_the_most_heat": [{"branch": 3, "at": "q = (0, 0, 1/9)", "equivalent_wavevectors": 2, "frequency_cm-1": 30, "speed_km_per_s": 5.2, "lifetime_ps": 36, "percent_of_heat": 2.8}, {"branch": 3, "at": "q = (1/9, 0, 0)", "equivalent_wavevectors": 2, "frequency_cm-1": 32, "speed_km_per_s": 4.3, "lifetime_ps": 37, "percent_of_heat": 2.4}, {"branch": 3, "at": "q = (0, 1/9, 0)", "equivalent_wavevectors": 2, "frequency_cm-1": 34, "speed_km_per_s": 5.0, "lifetime_ps": 28, "percent_of_heat": 2.4}, {"branch": 2, "at": "q = (1/9, 0, 0)", "equivalent_wavevectors": 2, "frequency_cm-1": 20, "speed_km_per_s": 2.8, "lifetime_ps": 71, "percent_of_heat": 2.0}, {"branch": 3, "at": "q = (1/9, 1/9, 0)", "equivalent_wavevectors": 2, "frequency_cm-1": 35, "speed_km_per_s": 4.3, "lifetime_ps": 30, "percent_of_heat": 1.9}, {"branch": 3, "at": "q = (1/9, 0, 1/9)", "equivalent_wavevectors": 2, "frequency_cm-1": 35, "speed_km_per_s": 4.4, "lifetime_ps": 29, "percent_of_heat": 1.8}, {"branch": 3, "at": "q = (1/9, 1/9, 1/9)", "equivalent_wavevectors": 2, "frequency_cm-1": 34, "speed_km_per_s": 4.4, "lifetime_ps": 26, "percent_of_heat": 1.7}, {"branch": 1, "at": "q = (1/9, 0, 0)", "equivalent_wavevectors": 2, "frequency_cm-1": 16, "speed_km_per_s": 3.0, "lifetime_ps": 55, "percent_of_heat": 1.7}], "heat_capacity_weighted_anharmonic_linewidth_percent_of_frequency": 2.1, "cubic_forces_at_classical_thermal_displacements_percent_of_harmonic": 15, "four_phonon_percent_of_heat_carrying_phonons_scattering": 7, "tunnelling_percent_of_conductivity": 5}, "ground_state": {"method": "r²SCAN", "program": "dft", "energy_above_hull_meV_per_atom": 0, "magnetic_order": "none"}, "notes_on_the_results": {"notes": ["The direction of the lowest principal value lies 9° from a.", "The conductivity would be 8% higher without four-phonon scattering, and unchanged in the relaxation-time approximation.", "Our own correction for the longest sound waves, which phono3py's mesh samples poorly, gives 15% of the conductivity.", "The grains' walls are taken to scatter every phonon. The conductivity in grains includes 0.15 W/(m K) of tunnelling, which was calculated again with the walls' scattering added to the modes' widths. The values by axis within one grain include tunnelling.", "Tunnelling isn't calculated again for the mean values without four-phonon scattering and with one isotope of each element, but is held at 0.15 W/(m K).", "By the fitted force constants, the lowest optical mode at Γ is 76 cm⁻¹, with 96% of its kinetic energy on Ba (72% on Ba2 and 23% on Ba1); and the lowest mode of the waves that double the cell, at q = (1/2, 0, 1/2), is 39 cm⁻¹, with 88% of its kinetic energy on Ba (82% on Ba2) and 11% on N. Under 40 cm⁻¹ the fit can be off by tens of cm⁻¹, and can hide a weak instability. A mode can be low because its atoms are heavy, so these shares needn't show which atom is held most loosely.", "A separate calculation of its harmonic spectrum, by frozen waves, found no imaginary mode at its own wavevectors.", "The remaining notes are on the crystal's structure and ground state.", "Learned potentials relaxed some other structures of this formula and put them higher, and DFT didn't calculate them, so one may still be lower.", "At its size, the gap in r²SCAN is typically 20 to 40% too narrow, by our tests, and can be under half the real one."]}, "run_times": {"this_property": ["Drawing of randomly displaced supercells: 2 s on 4 vCPUs (AMD EPYC).", "r²SCAN single point, 114 runs: from 8 s (48 atoms, 2×2×2 k-mesh) to 41 s (60 atoms, 3×3×3 k-mesh) on 16 vCPUs (AMD EPYC), summing to 25 min.", "r²SCAN single point, 32 runs: from 16 s (36 atoms, 2×2×2 k-mesh) to 30 s (36 atoms, 12 k-points) on 4 vCPUs (AMD EPYC), summing to 13 min.", "r²SCAN DFPT permittivity and Born charges with their ground state (12 atoms, 210 k-points, further k-points of its own for the field's response): 51 s on 16 vCPUs (AMD EPYC).", "phono3py and FourPhonon, phonon Boltzmann transport with three-phonon scattering and randomly sampled four-phonon processes, after a fit of force constants to given forces (12 atoms, 729 three-phonon q-points): 8.8 min on 16 vCPUs (AMD EPYC).", "Together these used 10 vCPU-hours."]}}